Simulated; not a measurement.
{"series": "Thermal ALD on η₂-CuAl(001) from [CuI]3", "what_changes": "the co-reactant", "about": "These values are gathered from the members' own records, and the series may have further members that aren't given here. A pair of members is compared in the methods that have both. The methods disagree on it if two put it in opposite orders, each by more than any stated margin, and it's otherwise too close to tell if one is within that margin. Signs are counted likewise. A percentage is null where the mean size is within the margin. Agreement between methods doesn't show that they're right.", "quantities": [{"quantity": "the lowest temperature at which the film grows, limited or not, in K", "methods_and_checks": ["Our own mean-field simulations of thermal ALD on one face of the film, every 25 °C from 50 to 650 °C, with rate constants from plane-wave DFT: rev-vdW-DF2's structures and vibrations, and each functional's single points. Doses are 10 Pa of the precursor for 2 s and 100 Pa of each co-reactant for 10 s. optB88-vdW is close kin to rev-vdW-DF2, and RPBE has no dispersion, which can give a molecule a false barrier to landing. The model has only the film's own surface and buries free carbon only where a quantity says so, so it can miss the decomposition that ends a real window. It assumes that by-products never return, so that an uphill cycle can run, that a dose of Si or B limits itself, and that just one layer of a compound film can react in a cycle, and mixes freely. It also assumes that H and a co-reactant's own species don't crowd the precursor's, though in DFT's layers they do. Many windows rest on that, so a note gives rev-vdW-DF2's value with shared crowding where it differs. Each cycle has its own list of steps, whose choice can change a carbon-bearing precursor's growth hundreds of times, and decide whether there is any. A full layer can jam, since a step's products need their whole size in it, which can give a false lack of growth. Growth can be very sensitive to those sizes: making one residue 7% smaller cut one cycle's a hundredfold, and giving fragments that differ only in H their own sizes, in place of one, moved some onsets by over 200 K, in several functionals alike. Growth counts as the film's where it's near its composition, the precursor doesn't go on depositing with its residues, and no one foreign solid stays favoured, with over one atom a nm² of its foreign elements on the face, through all the doses (in unlimited growth, the precursor's) of the last cycle, or of most of the last ones where they swing. One usually is after some dose, so a real film may be impure. Growth doesn't count as self-limited where a longer dose of the precursor, or of a co-reactant with Al or Zn, was found to raise the deposit steeply, to several layers. All four functionals put every checked deposition from a halide, a carbonyl or RuO4 too far uphill, by about half of its enthalpy's mean size, so a lack of growth, or etching, may be false even where they agree. This model missed our pass mark against published processes (70% of each outcome right, and temperatures within 50 K, better than guessing their median and 75% in order). So did an earlier version, whose cases guided its changes. It ran at its own doses, on flat faces, and is fitted to no case, but wasn't built blind to any. Growth counted, self-limited or not, at any temperature that the paper tried, unless one foreign solid stayed favoured. The figures are rev-vdW-DF2's. Its new cases are too few for a pass. Of 6 processes that grew the metal, it grew it in 3, but all of those are just old cases with one more dose. In 6 that grew an oxide or a nitride, it grew no metal, but nothing else either. For 7 precursors, its temperatures of decomposition were a mean 219 K from the published ones (42% of the absolute temperature; +162 K with its sign), or 120 K (23%; +40 K) if their carbon can become graphite, against 85 K for guessing their median. Many of the published ones are only upper bounds, and one is disputed. On the old cases, which are no test of the changes, it grew the metal in 19 of the 24 that did (RPBE in 4, and rev-vdW-DF2 in 2 if every adsorbate crowds every other), and wrongly in 3 of the 11 that didn't. It was off by 78 K (16%; +58 K) in 18 lowest reported temperatures of growth, against 47 K for guessing, and by 267 K (50%; +255 K) in 8 of decomposition, or 126 K (24%; +37 K) with graphite, against 86 K. Temperatures outside 50 to 650 °C count as those ends, and without graphite 9 of the 15 precursors didn't decompose below 650 °C. Most of the processes that grew the metal burn the ligands of Ru, Rh or Ir, and none confirms the model's growth from a chloride, or of a silicide or an aluminide. The model also missed our pass mark on published processes for Co, Cu, Ni, Pt, W and four nitrides, with no silicide or aluminide among them. They were listed beforehand, but the model was then changed after runs on closely related cycles, and a few weren't calculated. In rev-vdW-DF2 it grew the metal in 13 of 15 that did (7 if every adsorbate crowds every other, and 4 in RPBE), though two of those were only a Cu precursor's own decomposition. The count stayed at 13 until more of nitrogen's steps were added, which made it 14, but that came after these results had been seen, so the gain is no test. It grew the metal in just 2 of 12 more that had been set aside as poorer tests. It grew a conducting nitride in 2 of 10 that did, and only from 450 °C. Of 28 that gave an oxide, another nitride or nothing, it wrongly grew the conductor in 11 (4 with that crowding), and nothing in 14. With O₂ or O₃ as the only co-reactant, all 12 processes of Co, Cu, Ni and W really gave oxides, but it gave the metal in 7. It was off by a mean 122 K (23% of the absolute temperature; +89 K with its sign) in 11 lowest reported temperatures of growth, most of all on the nitrides, against 79 K for guessing their median. In 11 temperatures of decomposition, many only bounds and none on Cu or Ni, it was off by 264 K (51%; +264 K), or 135 K (26%; +84 K) with graphite, against 66 K. Those figures count as 650 °C the 2 that didn't grow below that, and the 7 that didn't decompose (1 with graphite)."], "members": [{"member": "Al(C2H5)3", "note": "With shared crowding, 823 K. For this halide the functionals may err downhill. rev-vdW-DF2's enthalpy of 1/4 [CuI]4(g) → Cu(s) + 1/2 I2(g) at 25 °C is 0.16 eV, 62% under ωB97M-V's 0.42 (which uses the metal's measured sublimation), and optB88-vdW's is near it. So their growth, above all by the precursor alone, may be false or begin too cold. Any metal from the precursor by itself grows at this compound face's rates, though it would soon cover the face, so such growth may be false. In rev-vdW-DF2 CuI's dose is over 10,000 times its vapour pressure at 50 to 175 °C, so it would probably just condense there. The model doesn't let it, so any growth there may be false.", "rev-vdW-DF2": 748.0, "r²SCAN+rVV10": 798.0, "optB88-vdW": 748.0, "RPBE": 573.0}, {"member": "Al(CH3)2Cl and then H2", "note": "None up to 923 K in rev-vdW-DF2 and optB88-vdW. For this halide the functionals may err downhill. rev-vdW-DF2's enthalpy of 1/4 [CuI]4(g) → Cu(s) + 1/2 I2(g) at 25 °C is 0.16 eV, 62% under ωB97M-V's 0.42 (which uses the metal's measured sublimation), and optB88-vdW's is near it. So their growth, above all by the precursor alone, may be false or begin too cold. Any metal from the precursor by itself grows at this compound face's rates, though it would soon cover the face, so such growth may be false. In rev-vdW-DF2 CuI's dose is over 10,000 times its vapour pressure at 50 to 175 °C, so it would probably just condense there. The model doesn't let it, so any growth there may be false. Near or below the simulated amounts of CH3* and Cl*, DFT's layers rebuild the face or react, so their saturation is unsure, and a real face may go on reacting.", "r²SCAN+rVV10": 923.0, "RPBE": 648.0}, {"member": "Al(CH3)3", "note": "None up to 923 K in rev-vdW-DF2, r²SCAN+rVV10, optB88-vdW and RPBE. The cycles already deposit from 898 K in r²SCAN+rVV10 (solid C) and 648 K in RPBE (solid C), and only the favouring of that solid keeps this from counting. How much of it would form wasn't calculated. For this halide the functionals may err downhill. rev-vdW-DF2's enthalpy of 1/4 [CuI]4(g) → Cu(s) + 1/2 I2(g) at 25 °C is 0.16 eV, 62% under ωB97M-V's 0.42 (which uses the metal's measured sublimation), and optB88-vdW's is near it. So their growth, above all by the precursor alone, may be false or begin too cold. Any metal from the precursor by itself grows at this compound face's rates, though it would soon cover the face, so such growth may be false. In rev-vdW-DF2 CuI's dose is over 10,000 times its vapour pressure at 50 to 175 °C, so it would probably just condense there. The model doesn't let it, so any growth there may be false. Near or below the simulated amounts of CH3* and C*, DFT's layers rebuild the face or react, so their saturation is unsure, and a real face may go on reacting."}, {"member": "Al(CH3)3 and then H2", "note": "None up to 923 K in rev-vdW-DF2 and optB88-vdW. For this halide the functionals may err downhill. rev-vdW-DF2's enthalpy of 1/4 [CuI]4(g) → Cu(s) + 1/2 I2(g) at 25 °C is 0.16 eV, 62% under ωB97M-V's 0.42 (which uses the metal's measured sublimation), and optB88-vdW's is near it. So their growth, above all by the precursor alone, may be false or begin too cold. Any metal from the precursor by itself grows at this compound face's rates, though it would soon cover the face, so such growth may be false. In rev-vdW-DF2 CuI's dose is over 10,000 times its vapour pressure at 50 to 175 °C, so it would probably just condense there. The model doesn't let it, so any growth there may be false. Near or below the simulated amounts of CH3*, DFT's layers rebuild the face or react, so their saturation is unsure, and a real face may go on reacting.", "r²SCAN+rVV10": 898.0, "RPBE": 648.0}, {"member": "Al(CH3CH(CH2)CH3)3", "note": "None up to 923 K in rev-vdW-DF2, optB88-vdW and RPBE. With shared crowding, 498 K. For this halide the functionals may err downhill. rev-vdW-DF2's enthalpy of 1/4 [CuI]4(g) → Cu(s) + 1/2 I2(g) at 25 °C is 0.16 eV, 62% under ωB97M-V's 0.42 (which uses the metal's measured sublimation), and optB88-vdW's is near it. So their growth, above all by the precursor alone, may be false or begin too cold. Any metal from the precursor by itself grows at this compound face's rates, though it would soon cover the face, so such growth may be false. AlI3 leaves as fast as its vapour pressure in the model allows at 75 to 100 °C in optB88-vdW. That rate is an upper bound, and the pressure can be several powers of ten off, so any etching, onset or end of growth there is unsure. In rev-vdW-DF2 CuI's dose is over 10,000 times its vapour pressure at 50 to 175 °C, so it would probably just condense there. The model doesn't let it, so any growth there may be false. At 75 °C in rev-vdW-DF2; 100 °C in r²SCAN+rVV10 the cycles don't settle, but swing, and their mean is given. Such swings need the model's uniform layer, and may not be real. In rev-vdW-DF2 at 50 to 200 °C a dose converts or removes nearly all of the main solid in the one layer within reach, so with a deeper reach it might go on.", "r²SCAN+rVV10": 373.0}, {"member": "Al(N(CH3)2)3 and then H2", "note": "None up to 923 K in rev-vdW-DF2 and optB88-vdW. With shared crowding, 673 K. How much of it would form wasn't calculated. For this halide the functionals may err downhill. rev-vdW-DF2's enthalpy of 1/4 [CuI]4(g) → Cu(s) + 1/2 I2(g) at 25 °C is 0.16 eV, 62% under ωB97M-V's 0.42 (which uses the metal's measured sublimation), and optB88-vdW's is near it. So their growth, above all by the precursor alone, may be false or begin too cold. Any metal from the precursor by itself grows at this compound face's rates, though it would soon cover the face, so such growth may be false. In rev-vdW-DF2 CuI's dose is over 10,000 times its vapour pressure at 50 to 175 °C, so it would probably just condense there. The model doesn't let it, so any growth there may be false. At 175 °C in optB88-vdW the cycles don't settle, but swing, and their mean is given. Such swings need the model's uniform layer, and may not be real. In rev-vdW-DF2 at 125 to 150 °C a dose converts or removes nearly all of the main solid in the one layer within reach, so with a deeper reach it might go on.", "r²SCAN+rVV10": 598.0, "RPBE": 373.0}, {"member": "AlCl3 and then H2", "note": "None up to 923 K in rev-vdW-DF2, r²SCAN+rVV10, optB88-vdW and RPBE. For this halide the functionals may err downhill. rev-vdW-DF2's enthalpy of 1/4 [CuI]4(g) → Cu(s) + 1/2 I2(g) at 25 °C is 0.16 eV, 62% under ωB97M-V's 0.42 (which uses the metal's measured sublimation), and optB88-vdW's is near it. So their growth, above all by the precursor alone, may be false or begin too cold. Any metal from the precursor by itself grows at this compound face's rates, though it would soon cover the face, so such growth may be false. In rev-vdW-DF2 CuI's dose is over 10,000 times its vapour pressure at 50 to 175 °C, so it would probably just condense there. The model doesn't let it, so any growth there may be false. Near or below the simulated amounts of Cl*, DFT's layers rebuild the face or react, so their saturation is unsure, and a real face may go on reacting."}, {"member": "AlH(CH3)2", "note": "None up to 923 K in r²SCAN+rVV10 and optB88-vdW. With shared crowding, 473 K. How much of it would form wasn't calculated. For this halide the functionals may err downhill. rev-vdW-DF2's enthalpy of 1/4 [CuI]4(g) → Cu(s) + 1/2 I2(g) at 25 °C is 0.16 eV, 62% under ωB97M-V's 0.42 (which uses the metal's measured sublimation), and optB88-vdW's is near it. So their growth, above all by the precursor alone, may be false or begin too cold. Any metal from the precursor by itself grows at this compound face's rates, though it would soon cover the face, so such growth may be false. AlI3 leaves as fast as its vapour pressure in the model allows at 75 °C in optB88-vdW. That rate is an upper bound, and the pressure can be several powers of ten off, so any etching, onset or end of growth there is unsure. In rev-vdW-DF2 CuI's dose is over 10,000 times its vapour pressure at 50 to 175 °C, so it would probably just condense there. The model doesn't let it, so any growth there may be false. In rev-vdW-DF2 at 50 to 200 °C a dose converts or removes nearly all of the main solid in the one layer within reach, so with a deeper reach it might go on.", "rev-vdW-DF2": 348.0, "RPBE": 348.0}, {"member": "AlH3(N(CH3)3)", "note": "None up to 923 K in rev-vdW-DF2 and optB88-vdW. Perhaps lower in RPBE. For this halide the functionals may err downhill. rev-vdW-DF2's enthalpy of 1/4 [CuI]4(g) → Cu(s) + 1/2 I2(g) at 25 °C is 0.16 eV, 62% under ωB97M-V's 0.42 (which uses the metal's measured sublimation), and optB88-vdW's is near it. So their growth, above all by the precursor alone, may be false or begin too cold. Any metal from the precursor by itself grows at this compound face's rates, though it would soon cover the face, so such growth may be false. AlI3 leaves as fast as its vapour pressure in the model allows at 50 to 100 °C in optB88-vdW. That rate is an upper bound, and the pressure can be several powers of ten off, so any etching, onset or end of growth there is unsure. In rev-vdW-DF2 CuI's dose is over 10,000 times its vapour pressure at 50 to 175 °C, so it would probably just condense there. The model doesn't let it, so any growth there may be false. At 75 °C in rev-vdW-DF2 the cycles don't settle, but swing, and their mean is given. Such swings need the model's uniform layer, and may not be real. In rev-vdW-DF2 at 50 to 200 °C a dose converts or removes nearly all of the main solid in the one layer within reach, so with a deeper reach it might go on.", "RPBE": 323.0}, {"member": "AlI3 and then H2", "note": "None up to 923 K in rev-vdW-DF2, r²SCAN+rVV10, optB88-vdW and RPBE. For this halide the functionals may err downhill. rev-vdW-DF2's enthalpy of 1/4 [CuI]4(g) → Cu(s) + 1/2 I2(g) at 25 °C is 0.16 eV, 62% under ωB97M-V's 0.42 (which uses the metal's measured sublimation), and optB88-vdW's is near it. So their growth, above all by the precursor alone, may be false or begin too cold. Any metal from the precursor by itself grows at this compound face's rates, though it would soon cover the face, so such growth may be false. In rev-vdW-DF2 CuI's dose is over 10,000 times its vapour pressure at 50 to 175 °C, so it would probably just condense there. The model doesn't let it, so any growth there may be false."}]}, {"quantity": "the width of the film's window of self-limited growth up to 400 °C, in K (25 for each temperature in it)", "methods_and_checks": ["Our own mean-field simulations of thermal ALD on one face of the film, every 25 °C from 50 to 650 °C, with rate constants from plane-wave DFT: rev-vdW-DF2's structures and vibrations, and each functional's single points. Doses are 10 Pa of the precursor for 2 s and 100 Pa of each co-reactant for 10 s. optB88-vdW is close kin to rev-vdW-DF2, and RPBE has no dispersion, which can give a molecule a false barrier to landing. The model has only the film's own surface and buries free carbon only where a quantity says so, so it can miss the decomposition that ends a real window. It assumes that by-products never return, so that an uphill cycle can run, that a dose of Si or B limits itself, and that just one layer of a compound film can react in a cycle, and mixes freely. It also assumes that H and a co-reactant's own species don't crowd the precursor's, though in DFT's layers they do. Many windows rest on that, so a note gives rev-vdW-DF2's value with shared crowding where it differs. Each cycle has its own list of steps, whose choice can change a carbon-bearing precursor's growth hundreds of times, and decide whether there is any. A full layer can jam, since a step's products need their whole size in it, which can give a false lack of growth. Growth can be very sensitive to those sizes: making one residue 7% smaller cut one cycle's a hundredfold, and giving fragments that differ only in H their own sizes, in place of one, moved some onsets by over 200 K, in several functionals alike. Growth counts as the film's where it's near its composition, the precursor doesn't go on depositing with its residues, and no one foreign solid stays favoured, with over one atom a nm² of its foreign elements on the face, through all the doses (in unlimited growth, the precursor's) of the last cycle, or of most of the last ones where they swing. One usually is after some dose, so a real film may be impure. Growth doesn't count as self-limited where a longer dose of the precursor, or of a co-reactant with Al or Zn, was found to raise the deposit steeply, to several layers. All four functionals put every checked deposition from a halide, a carbonyl or RuO4 too far uphill, by about half of its enthalpy's mean size, so a lack of growth, or etching, may be false even where they agree. This model missed our pass mark against published processes (70% of each outcome right, and temperatures within 50 K, better than guessing their median and 75% in order). So did an earlier version, whose cases guided its changes. It ran at its own doses, on flat faces, and is fitted to no case, but wasn't built blind to any. Growth counted, self-limited or not, at any temperature that the paper tried, unless one foreign solid stayed favoured. The figures are rev-vdW-DF2's. Its new cases are too few for a pass. Of 6 processes that grew the metal, it grew it in 3, but all of those are just old cases with one more dose. In 6 that grew an oxide or a nitride, it grew no metal, but nothing else either. For 7 precursors, its temperatures of decomposition were a mean 219 K from the published ones (42% of the absolute temperature; +162 K with its sign), or 120 K (23%; +40 K) if their carbon can become graphite, against 85 K for guessing their median. Many of the published ones are only upper bounds, and one is disputed. On the old cases, which are no test of the changes, it grew the metal in 19 of the 24 that did (RPBE in 4, and rev-vdW-DF2 in 2 if every adsorbate crowds every other), and wrongly in 3 of the 11 that didn't. It was off by 78 K (16%; +58 K) in 18 lowest reported temperatures of growth, against 47 K for guessing, and by 267 K (50%; +255 K) in 8 of decomposition, or 126 K (24%; +37 K) with graphite, against 86 K. Temperatures outside 50 to 650 °C count as those ends, and without graphite 9 of the 15 precursors didn't decompose below 650 °C. Most of the processes that grew the metal burn the ligands of Ru, Rh or Ir, and none confirms the model's growth from a chloride, or of a silicide or an aluminide. The model also missed our pass mark on published processes for Co, Cu, Ni, Pt, W and four nitrides, with no silicide or aluminide among them. They were listed beforehand, but the model was then changed after runs on closely related cycles, and a few weren't calculated. In rev-vdW-DF2 it grew the metal in 13 of 15 that did (7 if every adsorbate crowds every other, and 4 in RPBE), though two of those were only a Cu precursor's own decomposition. The count stayed at 13 until more of nitrogen's steps were added, which made it 14, but that came after these results had been seen, so the gain is no test. It grew the metal in just 2 of 12 more that had been set aside as poorer tests. It grew a conducting nitride in 2 of 10 that did, and only from 450 °C. Of 28 that gave an oxide, another nitride or nothing, it wrongly grew the conductor in 11 (4 with that crowding), and nothing in 14. With O₂ or O₃ as the only co-reactant, all 12 processes of Co, Cu, Ni and W really gave oxides, but it gave the metal in 7. It was off by a mean 122 K (23% of the absolute temperature; +89 K with its sign) in 11 lowest reported temperatures of growth, most of all on the nitrides, against 79 K for guessing their median. In 11 temperatures of decomposition, many only bounds and none on Cu or Ni, it was off by 264 K (51%; +264 K), or 135 K (26%; +84 K) with graphite, against 66 K. Those figures count as 650 °C the 2 that didn't grow below that, and the 7 that didn't decompose (1 with graphite)."], "members": [{"member": "Al(C2H5)3", "note": "For this halide the functionals may err downhill. rev-vdW-DF2's enthalpy of 1/4 [CuI]4(g) → Cu(s) + 1/2 I2(g) at 25 °C is 0.16 eV, 62% under ωB97M-V's 0.42 (which uses the metal's measured sublimation), and optB88-vdW's is near it. So their growth, above all by the precursor alone, may be false or begin too cold. Any metal from the precursor by itself grows at this compound face's rates, though it would soon cover the face, so such growth may be false. In rev-vdW-DF2 CuI's dose is over 10,000 times its vapour pressure at 50 to 175 °C, so it would probably just condense there. The model doesn't let it, so any growth there may be false.", "rev-vdW-DF2": 0.0, "r²SCAN+rVV10": 0.0, "optB88-vdW": 0.0, "RPBE": 0.0}, {"member": "Al(CH3)2Cl and then H2", "note": "For this halide the functionals may err downhill. rev-vdW-DF2's enthalpy of 1/4 [CuI]4(g) → Cu(s) + 1/2 I2(g) at 25 °C is 0.16 eV, 62% under ωB97M-V's 0.42 (which uses the metal's measured sublimation), and optB88-vdW's is near it. So their growth, above all by the precursor alone, may be false or begin too cold. Any metal from the precursor by itself grows at this compound face's rates, though it would soon cover the face, so such growth may be false. In rev-vdW-DF2 CuI's dose is over 10,000 times its vapour pressure at 50 to 175 °C, so it would probably just condense there. The model doesn't let it, so any growth there may be false. Near or below the simulated amounts of CH3* and Cl*, DFT's layers rebuild the face or react, so their saturation is unsure, and a real face may go on reacting.", "rev-vdW-DF2": 0.0, "r²SCAN+rVV10": 0.0, "optB88-vdW": 0.0, "RPBE": 0.0}, {"member": "Al(CH3)3", "note": "For this halide the functionals may err downhill. rev-vdW-DF2's enthalpy of 1/4 [CuI]4(g) → Cu(s) + 1/2 I2(g) at 25 °C is 0.16 eV, 62% under ωB97M-V's 0.42 (which uses the metal's measured sublimation), and optB88-vdW's is near it. So their growth, above all by the precursor alone, may be false or begin too cold. Any metal from the precursor by itself grows at this compound face's rates, though it would soon cover the face, so such growth may be false. In rev-vdW-DF2 CuI's dose is over 10,000 times its vapour pressure at 50 to 175 °C, so it would probably just condense there. The model doesn't let it, so any growth there may be false. Near or below the simulated amounts of CH3* and C*, DFT's layers rebuild the face or react, so their saturation is unsure, and a real face may go on reacting.", "rev-vdW-DF2": 0.0, "r²SCAN+rVV10": 0.0, "optB88-vdW": 0.0, "RPBE": 0.0}, {"member": "Al(CH3)3 and then H2", "note": "For this halide the functionals may err downhill. rev-vdW-DF2's enthalpy of 1/4 [CuI]4(g) → Cu(s) + 1/2 I2(g) at 25 °C is 0.16 eV, 62% under ωB97M-V's 0.42 (which uses the metal's measured sublimation), and optB88-vdW's is near it. So their growth, above all by the precursor alone, may be false or begin too cold. Any metal from the precursor by itself grows at this compound face's rates, though it would soon cover the face, so such growth may be false. In rev-vdW-DF2 CuI's dose is over 10,000 times its vapour pressure at 50 to 175 °C, so it would probably just condense there. The model doesn't let it, so any growth there may be false. Near or below the simulated amounts of CH3*, DFT's layers rebuild the face or react, so their saturation is unsure, and a real face may go on reacting.", "rev-vdW-DF2": 0.0, "r²SCAN+rVV10": 0.0, "optB88-vdW": 0.0, "RPBE": 0.0}, {"member": "Al(CH3CH(CH2)CH3)3", "note": "For this halide the functionals may err downhill. rev-vdW-DF2's enthalpy of 1/4 [CuI]4(g) → Cu(s) + 1/2 I2(g) at 25 °C is 0.16 eV, 62% under ωB97M-V's 0.42 (which uses the metal's measured sublimation), and optB88-vdW's is near it. So their growth, above all by the precursor alone, may be false or begin too cold. Any metal from the precursor by itself grows at this compound face's rates, though it would soon cover the face, so such growth may be false. AlI3 leaves as fast as its vapour pressure in the model allows at 75 to 100 °C in optB88-vdW. That rate is an upper bound, and the pressure can be several powers of ten off, so any etching, onset or end of growth there is unsure. In rev-vdW-DF2 CuI's dose is over 10,000 times its vapour pressure at 50 to 175 °C, so it would probably just condense there. The model doesn't let it, so any growth there may be false. At 75 °C in rev-vdW-DF2; 100 °C in r²SCAN+rVV10 the cycles don't settle, but swing, and their mean is given. Such swings need the model's uniform layer, and may not be real. In rev-vdW-DF2 at 50 to 200 °C a dose converts or removes nearly all of the main solid in the one layer within reach, so with a deeper reach it might go on.", "rev-vdW-DF2": 0.0, "r²SCAN+rVV10": 0.0, "optB88-vdW": 0.0, "RPBE": 0.0}, {"member": "Al(N(CH3)2)3 and then H2", "note": "For this halide the functionals may err downhill. rev-vdW-DF2's enthalpy of 1/4 [CuI]4(g) → Cu(s) + 1/2 I2(g) at 25 °C is 0.16 eV, 62% under ωB97M-V's 0.42 (which uses the metal's measured sublimation), and optB88-vdW's is near it. So their growth, above all by the precursor alone, may be false or begin too cold. Any metal from the precursor by itself grows at this compound face's rates, though it would soon cover the face, so such growth may be false. In rev-vdW-DF2 CuI's dose is over 10,000 times its vapour pressure at 50 to 175 °C, so it would probably just condense there. The model doesn't let it, so any growth there may be false. At 175 °C in optB88-vdW the cycles don't settle, but swing, and their mean is given. Such swings need the model's uniform layer, and may not be real. In rev-vdW-DF2 at 125 to 150 °C a dose converts or removes nearly all of the main solid in the one layer within reach, so with a deeper reach it might go on.", "rev-vdW-DF2": 0.0, "r²SCAN+rVV10": 0.0, "optB88-vdW": 0.0, "RPBE": 0.0}, {"member": "AlCl3 and then H2", "note": "For this halide the functionals may err downhill. rev-vdW-DF2's enthalpy of 1/4 [CuI]4(g) → Cu(s) + 1/2 I2(g) at 25 °C is 0.16 eV, 62% under ωB97M-V's 0.42 (which uses the metal's measured sublimation), and optB88-vdW's is near it. So their growth, above all by the precursor alone, may be false or begin too cold. Any metal from the precursor by itself grows at this compound face's rates, though it would soon cover the face, so such growth may be false. In rev-vdW-DF2 CuI's dose is over 10,000 times its vapour pressure at 50 to 175 °C, so it would probably just condense there. The model doesn't let it, so any growth there may be false. Near or below the simulated amounts of Cl*, DFT's layers rebuild the face or react, so their saturation is unsure, and a real face may go on reacting.", "rev-vdW-DF2": 0.0, "r²SCAN+rVV10": 0.0, "optB88-vdW": 0.0, "RPBE": 0.0}, {"member": "AlH(CH3)2", "note": "For this halide the functionals may err downhill. rev-vdW-DF2's enthalpy of 1/4 [CuI]4(g) → Cu(s) + 1/2 I2(g) at 25 °C is 0.16 eV, 62% under ωB97M-V's 0.42 (which uses the metal's measured sublimation), and optB88-vdW's is near it. So their growth, above all by the precursor alone, may be false or begin too cold. Any metal from the precursor by itself grows at this compound face's rates, though it would soon cover the face, so such growth may be false. AlI3 leaves as fast as its vapour pressure in the model allows at 75 °C in optB88-vdW. That rate is an upper bound, and the pressure can be several powers of ten off, so any etching, onset or end of growth there is unsure. In rev-vdW-DF2 CuI's dose is over 10,000 times its vapour pressure at 50 to 175 °C, so it would probably just condense there. The model doesn't let it, so any growth there may be false. In rev-vdW-DF2 at 50 to 200 °C a dose converts or removes nearly all of the main solid in the one layer within reach, so with a deeper reach it might go on.", "rev-vdW-DF2": 0.0, "r²SCAN+rVV10": 0.0, "optB88-vdW": 0.0, "RPBE": 0.0}, {"member": "AlH3(N(CH3)3)", "note": "For this halide the functionals may err downhill. rev-vdW-DF2's enthalpy of 1/4 [CuI]4(g) → Cu(s) + 1/2 I2(g) at 25 °C is 0.16 eV, 62% under ωB97M-V's 0.42 (which uses the metal's measured sublimation), and optB88-vdW's is near it. So their growth, above all by the precursor alone, may be false or begin too cold. Any metal from the precursor by itself grows at this compound face's rates, though it would soon cover the face, so such growth may be false. AlI3 leaves as fast as its vapour pressure in the model allows at 50 to 100 °C in optB88-vdW. That rate is an upper bound, and the pressure can be several powers of ten off, so any etching, onset or end of growth there is unsure. In rev-vdW-DF2 CuI's dose is over 10,000 times its vapour pressure at 50 to 175 °C, so it would probably just condense there. The model doesn't let it, so any growth there may be false. At 75 °C in rev-vdW-DF2 the cycles don't settle, but swing, and their mean is given. Such swings need the model's uniform layer, and may not be real. In rev-vdW-DF2 at 50 to 200 °C a dose converts or removes nearly all of the main solid in the one layer within reach, so with a deeper reach it might go on.", "rev-vdW-DF2": 0.0, "r²SCAN+rVV10": 0.0, "optB88-vdW": 0.0, "RPBE": 0.0}, {"member": "AlI3 and then H2", "note": "For this halide the functionals may err downhill. rev-vdW-DF2's enthalpy of 1/4 [CuI]4(g) → Cu(s) + 1/2 I2(g) at 25 °C is 0.16 eV, 62% under ωB97M-V's 0.42 (which uses the metal's measured sublimation), and optB88-vdW's is near it. So their growth, above all by the precursor alone, may be false or begin too cold. Any metal from the precursor by itself grows at this compound face's rates, though it would soon cover the face, so such growth may be false. In rev-vdW-DF2 CuI's dose is over 10,000 times its vapour pressure at 50 to 175 °C, so it would probably just condense there. The model doesn't let it, so any growth there may be false.", "rev-vdW-DF2": 0.0, "r²SCAN+rVV10": 0.0, "optB88-vdW": 0.0, "RPBE": 0.0}], "agreement": {"margin": 25.0, "all methods but RPBE": {"on_each_member's_sign": {"agree": 0, "disagree": 0, "too_close_to_tell": 10}, "on_each_pair's_order": {"agree": 0, "disagree": 0, "too_close_to_tell": 45}}, "all methods": {"on_each_member's_sign": {"agree": 0, "disagree": 0, "too_close_to_tell": 10}, "on_each_pair's_order": {"agree": 0, "disagree": 0, "too_close_to_tell": 45}}, "r²SCAN+rVV10 against rev-vdW-DF2": {"on_each_member's_sign": {"agree": 0, "disagree": 0, "too_close_to_tell": 10}, "on_each_pair's_order": {"agree": 0, "disagree": 0, "too_close_to_tell": 45}, "mean_difference": 0.0, "mean_absolute_difference_as_percent_of_the_mean_size": null, "mean_absolute_difference_in_changes_between_members_as_percent_of_their_mean_size": null}, "optB88-vdW against rev-vdW-DF2": {"on_each_member's_sign": {"agree": 0, "disagree": 0, "too_close_to_tell": 10}, "on_each_pair's_order": {"agree": 0, "disagree": 0, "too_close_to_tell": 45}, "mean_difference": 0.0, "mean_absolute_difference_as_percent_of_the_mean_size": null, "mean_absolute_difference_in_changes_between_members_as_percent_of_their_mean_size": null}, "RPBE against rev-vdW-DF2": {"on_each_member's_sign": {"agree": 0, "disagree": 0, "too_close_to_tell": 10}, "on_each_pair's_order": {"agree": 0, "disagree": 0, "too_close_to_tell": 45}, "mean_difference": 0.0, "mean_absolute_difference_as_percent_of_the_mean_size": null, "mean_absolute_difference_in_changes_between_members_as_percent_of_their_mean_size": null}}}]}